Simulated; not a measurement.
{"material": "P-3m1 Ge₂Sb₂Te₅(0001) on P2₁2₁2₁ BaGeO₃(001)", "family": "junctions of semiconductors and insulators", "design": {"substrate": "BaGeO3", "film": "Ge2Sb2Te5", "fit": 1}, "method": "One abrupt interface between two stoichiometric slabs in vacuum, at 0 K, with the film strained to the substrate. Indices are on the axes of each space group's standard setting. Each crystal was relaxed beforehand in r²SCAN+rVV10 in VASP. The learned potential PET-MAD ranked its faces and endings, and with D3 chose the arrangement, and but for magnetic metals and some other magnets set the film's thinning and inner displacements and each slab's far face, which DFT holds as they are. r²SCAN+rVV10 in our DFT code (PAW, 480 eV, dipole correction) relaxed up to 6 Å on each side of the interface, and the same atoms of each slab alone, for up to three pairs of endings. The values are those of the pair with the highest work of separation less the cost of its two cuts, which is the potential's less what the bare slabs gain in DFT. Band edges are those of the unstrained bulk crystals in HSE06, plus any spin–orbit shift from r²SCAN in VASP, lined up by the atoms' potentials in each slab's middle, and followed to the interface along any field there.", "check_against_measurements": {"summary": "The valence offsets were compared with published measurements on 103 pairs, whatever face was measured, and the conduction offsets on 40, many of them derived from measured gaps. They were 0.91 and 0.93 eV off (root mean square). Half of the valence offsets were within 0.38 eV, but 19 missed by over 1 eV, and the worst by 3.9 eV. Sorted afterwards, those with a face that is said to be made neutral by a partly filled plane, or with a warning of a field, did no better than predicting no change, and those with a gap of over 6 eV were about 1.2 eV off. The work and the dipole are unchecked. About a fifth of the library was added after this comparison: most of its magnets, ordered alloys and semimetals, every crystal of over 24 atoms, and those with Pr, Nd or a noble gas.", "properties": {"valence offset": {"bar": "missed, with a mean error in a change of 0.92 eV, against a bar of 0.35 and 1.76 for predicting no change", "least_change_taken_as_resolved": "0.95 eV"}, "conduction offset": {"bar": "missed, with a mean error in a change of 0.70 eV, against a bar of 0.35 and 1.42 for predicting no change", "least_change_taken_as_resolved": "0.95 eV"}}}, "warnings": ["Spin–orbit coupling may close or invert Ge₂Sb₂Te₅'s gap, which these edges don't allow for, so they may be out by a few tenths of an eV.", "Ge₂Sb₂Te₅ is a small ordered cell, which stands for a crystal whose mixed atoms are usually disordered. Its gap and band edges may differ from a random one's by a few tenths of an eV.", "Nothing tests how far the two crystals would react in time, or whether this interface could be grown. Other faces, endings or oxygen contents can give very different values."], "substrate": {"formula": "BaGeO3", "space_group": "P2_12_12_1", "lattice_lengths_A": [4.594, 5.7, 12.793], "face": "(001)", "cells_in_the_ending": 1, "outer_planes_before_relaxing": "O, Ba at 0.5 Å, GeO at 1.2 Å, O at 1.6 Å", "on_the_relaxed_bare_face": "each element's outermost atom lies at a depth of 0.0 Å for O, 0.4 Å for Ba and 1.1 Å for Ge", "hse06_gap_eV": 5.51, "r2scan_rvv10_gap_without_spin_orbit_coupling_eV": 4.32, "spin_orbit_coupling_included": true, "bare_ionisation_energy_eV": 6.62, "bare_electron_affinity_eV": 1.11}, "film": {"formula": "Ge2Sb2Te5", "space_group": "P-3m1", "lattice_lengths_A": [4.243, 4.243, 17.33], "face": "(0001)", "cells_in_the_ending": 1, "outer_planes_before_relaxing": "Te, Sb at 1.7 Å", "on_the_relaxed_bare_face": "each element's outermost atom lies at a depth of 0.0 Å for Te, 1.7 Å for Sb and 5.5 Å for Ge", "note": "The lattice lengths are the unstrained crystal's, and the bare levels the strained film's.", "hse06_gap_eV": 0.33, "r2scan_rvv10_gap_without_spin_orbit_coupling_eV": 0.37, "spin_orbit_coupling_included": true, "bare_ionisation_energy_eV": 4.56, "bare_electron_affinity_eV": 4.23}, "fit": "7 cells of Ge₂Sb₂Te₅(0001) on 4 of BaGeO₃(001), with [1-100] along [110], in 104.7 Å² and 246 atoms; the film is strained by +0.5% and −4.5% in the plane and +2.2% along its normal", "values": {"valence_offset_eV": 2.57, "conduction_offset_eV": -2.6, "work_of_separation_J_per_m2": 0.29, "shortest_distance_across_A": 3.11, "interface_dipole_eV": 0.52, "alignment": "straddling (type I), with the lower conduction edge in Ge₂Sb₂Te₅ and the higher valence edge in Ge₂Sb₂Te₅"}, "standard_errors": {}, "definitions": {"valence_offset_eV": "The film's valence edge less the substrate's.", "conduction_offset_eV": "The film's conduction edge less the substrate's.", "work_of_separation_J_per_m2": "The energy to part the interface into two relaxed slabs, with the film still strained.", "shortest_distance_across_A": "The shortest distance between an atom of the substrate and one of the film.", "interface_dipole_eV": "How far joining raises the film's levels against the substrate's, from where a common vacuum level puts them."}, "search": ["the learned potential PET-MAD, with D3's dispersion, relaxed 32 placings, and has a work of separation of 0.29 J/m² for this one", "BaGeO₃ ends, before relaxing and in one cell of its face, in O, Ba at 0.5 Å, GeO at 1.2 Å, O at 1.6 Å", "Ge₂Sb₂Te₅ ends, before relaxing and in one cell of its face, in Te, Sb at 1.7 Å"], "other_endings": [], "bonding": "shortest distance across 3.11 Å (Te–O, the film's atom first); contacts within 1.17 times their covalent radii and 0.7 Å of both atoms' shortest: Te–Ba 3.8 per nm² at 3.58–4.00 Å", "structure": {"cell_A": [[4.594, 5.7, 0.0], [-9.187, 11.4, 0.0], [0.0, 0.0, 67.2]], "symbols": "O Ba O Ge O O Ge O Ba O O Ba O Ge O O Ge O Ba O O Ba O Ge O O Ge O Ba O O Ba O Ge O O Ge O Ba O O Ba O Ge O O Ge O Ba O O Ba O Ge O O Ge O Ba O O Ba O Ge O O Ge O Ba O O Ba O Ge O O Ge O Ba O O Ba O Ge O O Ge O Ba O O Ba O Ge O O Ge O Ba O O Ba O Ge O O Ge O Ba O O Ba O Ge O O Ge O Ba O Te Sb Te Ge Te Ge Te Sb Te Te Sb Te Ge Te Ge Te Sb Te Te Sb Te Ge Te Ge Te Sb Te Te Sb Te Ge Te Ge Te Sb Te Te Sb Te Ge Te Ge Te Sb Te Te Sb Te Ge Te Ge Te Sb Te Te Sb Te Ge Te Ge Te Sb Te Te Sb Te Ge Te Ge Te Sb Te Te Sb Te Ge Te Ge Te Sb Te Te Sb Te Ge Te Ge Te Sb Te Te Sb Te Ge Te Ge Te Sb Te Te Sb Te Ge Te Ge Te Sb Te Te Sb Te Ge Te Ge Te Sb Te Te Sb Te Ge Te Ge Te Sb Te", "substrate_atoms": 120, "positions_from_the_learned_potential_A": [[-3.52, 10.94, 7.52], [-1.29, 6.71, 7.93], [-3.52, 8.0, 8.46], [-3.81, 9.69, 8.64], [-1.01, 9.71, 8.98], [-3.31, 10.13, 10.34], [-1.53, 10.26, 10.61], [-1.24, 6.27, 10.69], [-3.6, 7.5, 11.41], [-1.19, 9.2, 11.91], [-3.42, 6.34, 13.79], [-1.04, 10.37, 14.26], [-3.4, 9.15, 14.92], [-3.11, 7.45, 15.07], [-1.32, 7.35, 15.38], [-3.62, 6.9, 16.71], [-0.81, 6.8, 17.02], [-1.1, 10.8, 17.17], [-3.34, 9.58, 17.83], [-1.13, 7.91, 18.3], [-3.5, 10.74, 20.19], [-1.31, 6.75, 20.67], [-3.53, 7.96, 21.41], [-3.83, 9.66, 21.5], [-1.02, 9.81, 21.75], [-3.31, 10.21, 23.13], [-1.51, 10.27, 23.45], [-1.23, 6.26, 23.59], [-3.6, 7.51, 24.21], [-1.18, 9.05, 24.59], [-8.11, 10.94, 7.52], [-1.29, 12.41, 7.93], [-3.52, 13.7, 8.46], [-3.81, 15.39, 8.64], [-5.61, 9.71, 8.98], [-7.91, 10.13, 10.34], [-6.13, 10.26, 10.61], [-1.24, 11.97, 10.69], [-3.6, 13.2, 11.41], [-5.78, 9.2, 11.91], [-3.42, 12.04, 13.79], [-5.63, 10.37, 14.26], [-3.4, 14.85, 14.92], [-3.11, 13.15, 15.07], [-5.92, 7.35, 15.38], [-3.62, 12.6, 16.71], [-5.4, 6.8, 17.02], [-5.69, 10.8, 17.17], [-3.34, 15.28, 17.83], [-5.72, 7.91, 18.3], [-8.09, 10.73, 20.19], [-1.3, 12.45, 20.68], [-3.55, 13.66, 21.41], [-3.84, 15.36, 21.5], [-5.61, 9.77, 21.77], [-7.91, 10.2, 23.13], [-6.11, 10.26, 23.45], [-1.24, 11.97, 23.61], [-3.61, 13.21, 24.2], [-5.79, 9.06, 24.62], [1.08, 5.24, 7.52], [-5.88, 12.41, 7.93], [1.07, 2.3, 8.46], [0.78, 3.98, 8.64], [-5.61, 15.41, 8.98], [1.28, 4.43, 10.34], [3.06, 4.56, 10.61], [-5.83, 11.97, 10.69], [1.0, 1.8, 11.41], [-5.78, 14.9, 11.91], [-8.02, 12.04, 13.79], [3.55, 4.67, 14.26], [1.2, 3.45, 14.92], [-7.7, 13.15, 15.07], [-5.92, 13.05, 15.38], [-8.21, 12.6, 16.71], [-5.4, 12.5, 17.02], [3.49, 5.1, 17.17], [1.26, 3.88, 17.83], [-5.72, 13.61, 18.3], [1.11, 5.04, 20.18], [-5.89, 12.43, 20.68], [1.04, 2.26, 21.38], [0.75, 3.96, 21.47], [-5.62, 15.49, 21.76], [1.26, 4.51, 23.1], [3.05, 4.55, 23.45], [-5.82, 11.95, 23.56], [1.0, 1.79, 24.16], [-5.85, 14.71, 24.59], [-3.52, 5.24, 7.52], [3.3, 6.71, 7.93], [1.07, 8.0, 8.46], [0.78, 9.69, 8.64], [-1.01, 4.01, 8.98], [-3.31, 4.43, 10.34], [-1.53, 4.56, 10.61], [3.35, 6.27, 10.69], [1.0, 7.5, 11.41], [-1.19, 3.5, 11.91], [1.17, 6.34, 13.79], [-1.04, 4.67, 14.26], [1.2, 9.15, 14.92], [1.49, 7.45, 15.07], [-1.32, 1.65, 15.38], [0.98, 6.9, 16.71], [-0.81, 1.1, 17.02], [-1.1, 5.1, 17.17], [1.26, 9.58, 17.83], [-1.13, 2.21, 18.3], [-3.51, 5.07, 20.16], [3.29, 6.73, 20.66], [1.06, 7.99, 21.35], [0.76, 9.69, 21.46], [-1.03, 4.11, 21.74], [-3.31, 4.54, 23.09], [-1.52, 4.57, 23.43], [3.36, 6.23, 23.61], [1.01, 7.54, 24.11], [-1.23, 3.33, 24.56], [-7.23, 9.57, 59.68], [-8.11, 11.78, 57.94], [-5.06, 15.63, 55.88], [-7.25, 9.72, 54.19], [-8.13, 11.89, 52.44], [-5.07, 15.7, 50.68], [-7.26, 9.74, 48.99], [-8.14, 11.92, 46.92], [-5.08, 15.76, 45.18], [-7.24, 9.66, 41.98], [-8.12, 11.86, 40.24], [-5.06, 15.67, 38.17], [-7.25, 9.72, 36.47], [-8.13, 11.89, 34.72], [-5.07, 15.7, 32.97], [-7.28, 9.77, 31.32], [-8.16, 11.97, 29.19], [-5.06, 15.88, 27.41], [-3.29, 11.19, 59.68], [-4.18, 13.41, 57.94], [-5.71, 11.56, 55.88], [-3.31, 11.35, 54.19], [-4.19, 13.52, 52.44], [-5.72, 11.62, 50.68], [-3.32, 11.37, 48.99], [-4.2, 13.55, 46.92], [-5.74, 11.68, 45.18], [-3.31, 11.29, 41.98], [-4.19, 13.49, 40.24], [-5.72, 11.6, 38.17], [-3.31, 11.35, 36.47], [-4.19, 13.52, 34.72], [-5.72, 11.62, 32.97], [-3.34, 11.42, 31.26], [-4.21, 13.65, 29.19], [-5.73, 11.79, 27.42], [-0.01, 8.75, 59.68], [-0.89, 10.97, 57.94], [-2.43, 9.12, 55.88], [-0.03, 8.9, 54.19], [-0.91, 11.08, 52.44], [-2.44, 9.18, 50.68], [-0.04, 8.93, 48.99], [-0.92, 11.11, 46.92], [-2.46, 9.24, 45.18], [-0.03, 8.84, 41.98], [-0.9, 11.05, 40.24], [-2.44, 9.16, 38.17], [-0.03, 8.9, 36.47], [-0.91, 11.08, 34.72], [-2.44, 9.18, 32.97], [-0.05, 8.96, 31.29], [-0.92, 11.2, 29.19], [-2.51, 9.34, 27.43], [-3.95, 7.12, 59.68], [-4.83, 9.34, 57.94], [-1.78, 13.19, 55.88], [-3.97, 7.27, 54.19], [-4.85, 9.45, 52.44], [-1.79, 13.25, 50.68], [-3.98, 7.3, 48.99], [-4.86, 9.48, 46.92], [-1.8, 13.31, 45.18], [-3.96, 7.22, 41.98], [-4.84, 9.42, 40.24], [-1.78, 13.23, 38.17], [-3.97, 7.27, 36.47], [-4.85, 9.45, 34.72], [-1.79, 13.25, 32.97], [-4.02, 7.33, 31.26], [-4.82, 9.6, 29.19], [-1.79, 13.4, 27.48], [3.27, 6.31, 59.68], [-2.21, 2.83, 57.94], [0.85, 6.68, 55.88], [3.25, 6.46, 54.19], [-2.23, 2.93, 52.44], [0.84, 6.74, 50.68], [3.24, 6.49, 48.99], [-2.23, 2.97, 46.92], [0.82, 6.8, 45.18], [3.26, 6.4, 41.98], [-2.22, 2.9, 40.24], [0.84, 6.71, 38.17], [3.25, 6.46, 36.47], [-2.23, 2.93, 34.72], [0.84, 6.74, 32.97], [3.25, 6.55, 31.26], [-2.26, 3.04, 29.28], [0.8, 6.86, 27.59], [-0.67, 4.68, 59.68], [-1.55, 6.9, 57.94], [-3.09, 5.05, 55.88], [-0.69, 4.83, 54.19], [-1.57, 7.01, 52.44], [-3.1, 5.11, 50.68], [-0.7, 4.86, 48.99], [-1.58, 7.04, 46.92], [-3.12, 5.17, 45.18], [-0.68, 4.77, 41.98], [-1.56, 6.98, 40.24], [-3.09, 5.08, 38.17], [-0.69, 4.83, 36.47], [-1.57, 7.01, 34.72], [-3.1, 5.11, 32.97], [-0.68, 4.91, 31.26], [-1.66, 7.12, 29.21], [-3.14, 5.25, 27.43], [-6.57, 13.64, 59.68], [1.73, 4.46, 57.94], [0.19, 2.6, 55.88], [-6.59, 13.79, 54.19], [1.71, 4.56, 52.44], [0.18, 2.67, 50.68], [-6.61, 13.82, 48.99], [1.71, 4.6, 46.92], [0.17, 2.73, 45.18], [-6.59, 13.73, 41.98], [1.72, 4.53, 40.24], [0.19, 2.64, 38.17], [-6.59, 13.79, 36.47], [1.71, 4.56, 34.72], [0.18, 2.67, 32.97], [-6.59, 13.86, 31.31], [1.75, 4.62, 29.26], [0.16, 2.83, 27.55]], "relaxed_positions_A": [[-3.52, 10.94, 7.52], [-1.29, 6.71, 7.93], [-3.52, 8.0, 8.46], [-3.81, 9.69, 8.64], [-1.01, 9.71, 8.98], [-3.31, 10.13, 10.34], [-1.53, 10.26, 10.61], [-1.24, 6.27, 10.69], [-3.6, 7.5, 11.41], [-1.19, 9.2, 11.91], [-3.42, 6.34, 13.79], [-1.04, 10.37, 14.26], [-3.4, 9.15, 14.92], [-3.11, 7.45, 15.07], [-1.32, 7.35, 15.38], [-3.62, 6.9, 16.71], [-0.81, 6.8, 17.02], [-1.1, 10.8, 17.17], [-3.34, 9.58, 17.83], [-1.13, 7.91, 18.3], [-3.5, 10.74, 20.2], [-1.31, 6.74, 20.66], [-3.53, 7.96, 21.41], [-3.83, 9.66, 21.49], [-1.02, 9.8, 21.76], [-3.31, 10.21, 23.13], [-1.51, 10.28, 23.45], [-1.23, 6.27, 23.59], [-3.59, 7.51, 24.17], [-1.19, 9.07, 24.61], [-8.11, 10.94, 7.52], [-1.29, 12.41, 7.93], [-3.52, 13.7, 8.46], [-3.81, 15.39, 8.64], [-5.61, 9.71, 8.98], [-7.91, 10.13, 10.34], [-6.13, 10.26, 10.61], [-1.24, 11.97, 10.69], [-3.6, 13.2, 11.41], [-5.78, 9.2, 11.91], [-3.42, 12.04, 13.79], [-5.63, 10.37, 14.26], [-3.4, 14.85, 14.92], [-3.11, 13.15, 15.07], [-5.92, 7.35, 15.38], [-3.62, 12.6, 16.71], [-5.4, 6.8, 17.02], [-5.69, 10.8, 17.17], [-3.34, 15.28, 17.83], [-5.72, 7.91, 18.3], [-8.1, 10.73, 20.2], [-1.3, 12.45, 20.67], [-3.55, 13.65, 21.4], [-3.84, 15.35, 21.49], [-5.61, 9.76, 21.77], [-7.91, 10.2, 23.13], [-6.11, 10.26, 23.45], [-1.24, 11.97, 23.6], [-3.61, 13.2, 24.16], [-5.8, 9.07, 24.64], [1.08, 5.24, 7.52], [-5.88, 12.41, 7.93], [1.07, 2.3, 8.46], [0.78, 3.98, 8.64], [-5.61, 15.41, 8.98], [1.28, 4.43, 10.34], [3.06, 4.56, 10.61], [-5.83, 11.97, 10.69], [1.0, 1.8, 11.41], [-5.78, 14.9, 11.91], [-8.02, 12.04, 13.79], [3.55, 4.67, 14.26], [1.2, 3.45, 14.92], [-7.7, 13.15, 15.07], [-5.92, 13.05, 15.38], [-8.21, 12.6, 16.71], [-5.4, 12.5, 17.02], [3.49, 5.1, 17.17], [1.26, 3.88, 17.83], [-5.72, 13.61, 18.3], [1.1, 5.05, 20.18], [-5.9, 12.42, 20.67], [1.04, 2.26, 21.37], [0.75, 3.96, 21.47], [-5.62, 15.47, 21.77], [1.27, 4.51, 23.1], [3.05, 4.55, 23.45], [-5.83, 11.96, 23.56], [1.0, 1.78, 24.12], [-5.84, 14.73, 24.61], [-3.52, 5.24, 7.52], [3.3, 6.71, 7.93], [1.07, 8.0, 8.46], [0.78, 9.69, 8.64], [-1.01, 4.01, 8.98], [-3.31, 4.43, 10.34], [-1.53, 4.56, 10.61], [3.35, 6.27, 10.69], [1.0, 7.5, 11.41], [-1.19, 3.5, 11.91], [1.17, 6.34, 13.79], [-1.04, 4.67, 14.26], [1.2, 9.15, 14.92], [1.49, 7.45, 15.07], [-1.32, 1.65, 15.38], [0.98, 6.9, 16.71], [-0.81, 1.1, 17.02], [-1.1, 5.1, 17.17], [1.26, 9.58, 17.83], [-1.13, 2.21, 18.3], [-3.51, 5.08, 20.17], [3.29, 6.72, 20.65], [1.06, 7.99, 21.33], [0.76, 9.69, 21.45], [-1.03, 4.1, 21.75], [-3.31, 4.54, 23.09], [-1.52, 4.58, 23.44], [3.36, 6.24, 23.61], [1.01, 7.54, 24.08], [-1.23, 3.35, 24.58], [-7.21, 9.58, 59.68], [-8.1, 11.8, 57.94], [-5.04, 15.65, 55.88], [-7.23, 9.73, 54.2], [-8.12, 11.91, 52.44], [-5.05, 15.71, 50.69], [-7.25, 9.76, 49.0], [-8.12, 11.94, 46.92], [-5.07, 15.77, 45.18], [-7.23, 9.67, 41.98], [-8.11, 11.88, 40.24], [-5.05, 15.68, 38.17], [-7.23, 9.73, 36.48], [-8.12, 11.91, 34.72], [-5.05, 15.71, 32.97], [-7.27, 9.77, 31.31], [-8.16, 11.98, 29.18], [-5.08, 15.87, 27.41], [-3.28, 11.21, 59.68], [-4.16, 13.43, 57.94], [-5.7, 11.58, 55.88], [-3.3, 11.36, 54.2], [-4.18, 13.53, 52.44], [-5.71, 11.64, 50.69], [-3.31, 11.39, 49.0], [-4.18, 13.57, 46.92], [-5.72, 11.7, 45.18], [-3.29, 11.3, 41.98], [-4.17, 13.5, 40.24], [-5.7, 11.61, 38.17], [-3.3, 11.36, 36.48], [-4.18, 13.53, 34.72], [-5.71, 11.64, 32.97], [-3.33, 11.42, 31.26], [-4.2, 13.66, 29.19], [-5.74, 11.78, 27.42], [0.0, 8.77, 59.68], [-0.88, 10.98, 57.94], [-2.42, 9.13, 55.88], [-0.02, 8.92, 54.2], [-0.9, 11.09, 52.44], [-2.43, 9.2, 50.69], [-0.03, 8.94, 49.0], [-0.9, 11.12, 46.92], [-2.44, 9.26, 45.18], [-0.01, 8.86, 41.98], [-0.89, 11.06, 40.24], [-2.42, 9.17, 38.17], [-0.02, 8.92, 36.48], [-0.9, 11.09, 34.72], [-2.43, 9.2, 32.97], [-0.05, 8.96, 31.28], [-0.92, 11.22, 29.18], [-2.5, 9.35, 27.42], [-3.93, 7.14, 59.68], [-4.82, 9.36, 57.94], [-1.76, 13.2, 55.88], [-3.95, 7.29, 54.2], [-4.83, 9.46, 52.44], [-1.77, 13.27, 50.69], [-3.96, 7.32, 49.0], [-4.84, 9.5, 46.92], [-1.79, 13.33, 45.18], [-3.95, 7.23, 41.98], [-4.83, 9.43, 40.24], [-1.77, 13.24, 38.17], [-3.95, 7.29, 36.48], [-4.83, 9.46, 34.72], [-1.77, 13.27, 32.97], [-4.0, 7.34, 31.26], [-4.81, 9.61, 29.18], [-1.8, 13.4, 27.47], [3.29, 6.32, 59.68], [-2.19, 2.84, 57.94], [0.87, 6.69, 55.88], [3.27, 6.47, 54.2], [-2.21, 2.95, 52.44], [0.85, 6.75, 50.69], [3.25, 6.5, 49.0], [-2.22, 2.98, 46.92], [0.84, 6.81, 45.18], [3.27, 6.42, 41.98], [-2.2, 2.92, 40.24], [0.86, 6.73, 38.17], [3.27, 6.47, 36.48], [-2.21, 2.95, 34.72], [0.85, 6.75, 32.97], [3.25, 6.54, 31.25], [-2.25, 3.04, 29.28], [0.8, 6.85, 27.59], [-0.65, 4.69, 59.68], [-1.54, 6.91, 57.94], [-3.07, 5.06, 55.88], [-0.67, 4.85, 54.2], [-1.55, 7.02, 52.44], [-3.08, 5.12, 50.69], [-0.68, 4.87, 49.0], [-1.56, 7.05, 46.92], [-3.1, 5.18, 45.18], [-0.67, 4.79, 41.98], [-1.54, 6.99, 40.24], [-3.08, 5.1, 38.17], [-0.67, 4.85, 36.48], [-1.55, 7.02, 34.72], [-3.08, 5.12, 32.97], [-0.69, 4.92, 31.25], [-1.65, 7.12, 29.21], [-3.14, 5.24, 27.44], [-6.56, 13.65, 59.68], [1.75, 4.47, 57.94], [0.21, 2.62, 55.88], [-6.58, 13.8, 54.2], [1.73, 4.58, 52.44], [0.2, 2.68, 50.69], [-6.59, 13.83, 49.0], [1.72, 4.61, 46.92], [0.18, 2.74, 45.18], [-6.57, 13.74, 41.98], [1.74, 4.55, 40.24], [0.2, 2.66, 38.17], [-6.58, 13.8, 36.48], [1.73, 4.58, 34.72], [0.2, 2.68, 32.97], [-6.59, 13.85, 31.3], [1.75, 4.63, 29.26], [0.14, 2.82, 27.54]], "largest_force_eV_per_A": 0.071}, "run_times": ["structure search with the learned potential PET-MAD and D3 (246 atoms): 422 s on 16 vCPUs (AMD EPYC).", "r²SCAN+rVV10 potentials and edges of a bulk crystal in our DFT code, 2 runs (9 to 20 atoms): 9 to 19 s each on 16 vCPUs (AMD EPYC).", "HSE06 band edges of a bulk crystal in our DFT code (20 atoms): 12 s on 60 vCPUs (AMD EPYC).", "HSE06 band edges of a bulk crystal in our DFT code (9 atoms): 17 s on 16 vCPUs (AMD EPYC).", "r²SCAN+rVV10 relaxation of a slab in our DFT code, 3 runs (120 to 246 atoms): 140 to 1,260 s each on 16 vCPUs (Intel Xeon).", "r²SCAN+rVV10 single point of a slab in our DFT code (246 atoms): 627 s on 60 vCPUs (Intel Xeon).", "r²SCAN+rVV10 single point of a slab in our DFT code, 2 runs (120 to 126 atoms): 107 to 291 s each on 16 vCPUs (Intel Xeon)."]}